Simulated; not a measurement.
{"series": "Adsorption of the β-diketones on α-cristobalite SiO₂(101) with 2.4 OSiMe₃ and 2.4 OH per nm²", "what_changes": "the end groups", "about": "These values are gathered from the members' own records, and the series may have further members that aren't given here. A pair of members is compared in the methods that have both. The methods disagree on it if two put it in opposite orders, each by more than any stated margin, and it's otherwise too close to tell if one is within that margin. Signs are counted likewise. A percentage is null where the mean size is within the margin. Agreement between methods doesn't show that they're right.", "quantities": [{"quantity": "adsorption energy, in eV", "methods_and_checks": ["Plane-wave PAW DFT, with one adsorbate in a periodic slab's cell. A learned potential proposed the poses, r²SCAN+rVV10 relaxed the best, and the other functionals took its lowest structure, which they relaxed again on metals and left as it was elsewhere, so another form may be lower in them. Each value is for the lowest structure found in which the adsorbate stays whole, counted from the clean slab and the free adsorbate, and is negative for binding. A member that reacted in every start, or in effect in its lowest structure, is missing. Reactions weren't searched for and no barrier was calculated, so a member with no remark on a lower product may be only metastable too. Members can also differ in their cell, as each one's coverage shows, and unlike surfaces in their slab's thickness and in how fully they're ended."], "members": [{"member": "Hacac", "note": "0.6 per nm²; hydrogen-bonded, reaching below the outermost atoms; the search also met a lower product of a reaction, at -1.41 eV in r²SCAN+rVV10; its class is unchecked against measurements; its own record has a doubt", "r²SCAN+rVV10": -0.76, "rev-vdW-DF2": -0.67, "RPBE-D3": -0.61, "HSE06-D3": -0.71, "ωB97M-V": -0.81}, {"member": "Htfac", "note": "0.6 per nm²; hydrogen-bonded, reaching below the outermost atoms; the search also met a lower product of a reaction, at -1.55 eV in r²SCAN+rVV10; its class is unchecked against measurements; its own record has a doubt. ", "r²SCAN+rVV10": -0.74, "HSE06-D3": -0.68, "ωB97M-V": -0.78}, {"member": "Hhfac", "note": "0.6 per nm²; no bond to the surface, reaching below the outermost atoms; the search also met a lower product of a reaction, at -1.78 eV in r²SCAN+rVV10; its class is unchecked against measurements; its own record has a doubt", "r²SCAN+rVV10": -0.68, "rev-vdW-DF2": -0.52, "RPBE-D3": -0.46, "HSE06-D3": -0.53, "ωB97M-V": -0.75}, {"member": "Hthd", "note": "0.6 per nm²; hydrogen-bonded, reaching below the outermost atoms; its class is unchecked against measurements", "r²SCAN+rVV10": -0.79, "rev-vdW-DF2": -0.72, "RPBE-D3": -0.7, "HSE06-D3": -0.82, "ωB97M-V": -0.92}]}]}